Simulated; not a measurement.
{"property": "segregation of a dopant, solute or vacancy to a planar fault", "host": "GaP", "host_structure": "zinc-blende", "fault": "intrinsic stacking fault on (1 1 1)", "guest": "N on a site of P, neutral", "series": ["Guests on sites of P at the intrinsic stacking fault on (1 1 1) in zinc-blende GaP"], "definition": "A segregation energy is that of the cell with the guest at a site, less that with it at the reference, 12.2 Å from the fault's middle. A negative one means that the fault binds the guest. The record is for this charge alone, which needn't be the stable one.", "method": "r²SCAN in VASP 6.6.1, with plane waves and PAW, in a fixed periodic cell of 192 sites, in which the faults lie 25 Å apart and the guest 13.4 Å from its images. The learned potential PET-MAD, which knows no charge, relaxed 24 starts, with the guest or its neighbours pushed off each site. r²SCAN relaxed every atom, from each ideal site, shaken and without symmetry. It took the PAW files P, Ga and N, and our own optimiser moved the atoms. Any Bader charges are critic2's, on VASP's grid, and any moments are within the PAW spheres. The plane waves had a cutoff of 500 eV, with Gaussian smearing of 0.01 eV, and energies are taken to zero width. The k-mesh was 2×2×1, shifted off Γ. Each final structure was run with and without spin, unless it had closed shells and a gap of over 0.4 eV, and the lower state kept. HSE06 and PBEsol repeated the main sites as single points on r²SCAN's structures, at 500 and 500 eV. The structures were scaled by 1.001 for PBEsol, which brings the pure host to that functional's own volume. HSE06 began from r²SCAN's spin, at the one k-point (¼, ¼, ¼) and with a coarser grid for the orbitals, and its energies add r²SCAN's change from those to its own mesh and grid. There is no spin–orbit coupling, and no vibration or temperature. Neighbours are listed out to 2.89 Å, or to 1.22 times the nearest one's distance if that is more. The clean fault's and the perfect crystal's values are from smaller cells, with their own meshes and cutoffs.", "known_errors": "No segregation energy has been checked against a measurement. Wider or longer cells moved ten guests' energies by 0.003 eV (3%) on average, and at most by 0.019. A search with about three times the starts, and harder shakes, changed one of 32 cases drawn at random by over 0.01 eV: an interstitial H, by 0.08. None of those guests had a lone pair. Any checks and tests that are quoted were made in another program, our DFT code, on like cells. On 33 cases in semiconductors, the two programs' segregation energies differed on average by 0.005 eV (2%) in r²SCAN and 0.004 (2%) in HSE06, and at most by 0.04 of 1.5 eV.", "segregation_energy_on_the_site_nearest_the_fault's_middle_eV": {"r2SCAN": 0.033, "HSE06": 0.022, "PBEsol": 0.026}, "agreement": "The methods agree on the sign. They span 0.011, or 41% of their mean size.", "lowest_site_near_the_fault": {"height_ang": 5.93, "segregation_energy_eV": {"r2SCAN": 0.008, "HSE06": 0.006, "PBEsol": 0.008}}, "sites": [{"height_ang": -0.4, "segregation_energy_eV": {"r2SCAN": 0.033, "HSE06": 0.022, "PBEsol": 0.026}, "r2SCAN": {"without_the_guest": {"stacking": "hexagonal", "neighbours_ang": "3 Ga at 2.369, 1 Ga at 2.377"}, "neighbours_ang": "3 Ga at 2.062, 1 Ga at 2.067", "move_off_the_site_ang": 0.01, "bader_charge_e": -1.4, "gap_on_a_mesh_that_misses_the_band_edges_eV": 1.82}}, {"height_ang": 2.78, "segregation_energy_eV": {"r2SCAN": 0.023, "HSE06": 0.014, "PBEsol": 0.016}, "r2SCAN": {"without_the_guest": {"stacking": "hexagonal", "neighbours_ang": "3 Ga at 2.368, 1 Ga at 2.377"}, "neighbours_ang": "3 Ga at 2.062, 1 Ga at 2.068", "move_off_the_site_ang": 0.0, "bader_charge_e": -1.4, "gap_on_a_mesh_that_misses_the_band_edges_eV": 1.87}}, {"height_ang": -3.57, "segregation_energy_eV": {"r2SCAN": 0.015}, "r2SCAN": {"without_the_guest": {"stacking": "cubic", "neighbours_ang": "4 Ga at 2.368"}, "neighbours_ang": "4 Ga at 2.063", "move_off_the_site_ang": 0.01, "bader_charge_e": -1.4, "gap_on_a_mesh_that_misses_the_band_edges_eV": 1.86}}, {"height_ang": 5.93, "segregation_energy_eV": {"r2SCAN": 0.008, "HSE06": 0.006, "PBEsol": 0.008}, "r2SCAN": {"without_the_guest": {"stacking": "cubic", "neighbours_ang": "4 Ga at 2.367"}, "neighbours_ang": "4 Ga at 2.062", "move_off_the_site_ang": 0.0, "bader_charge_e": -1.4, "gap_on_a_mesh_that_misses_the_band_edges_eV": 1.88}}, {"height_ang": -9.88, "segregation_energy_eV": {"r2SCAN": 0.001}, "r2SCAN": {"without_the_guest": {"stacking": "cubic", "neighbours_ang": "4 Ga at 2.367"}, "neighbours_ang": "4 Ga at 2.062", "move_off_the_site_ang": 0.0, "bader_charge_e": -1.4, "gap_on_a_mesh_that_misses_the_band_edges_eV": 1.88}}, {"height_ang": 12.24, "role": "the reference", "stands_at_eV": 0.0, "r2SCAN": {"without_the_guest": {"stacking": "cubic", "neighbours_ang": "4 Ga at 2.367"}, "neighbours_ang": "4 Ga at 2.062", "move_off_the_site_ang": 0.0, "bader_charge_e": -1.4, "gap_on_a_mesh_that_misses_the_band_edges_eV": 1.89}}], "change_in_the_fault's_energy_for_each_percent_of_those_sites_mJ_per_m2": {"about": "It's an estimate for dilute guests spread at random, with no segregation. One part sums the energies on the 4 atomic planes of P nearest the fault, and is uncertain by about 0.2, from the reference alone. The other is from the fault's own stress, as each per cent changes the lattice by −0.179%, taken as alike along all axes.", "r2SCAN": -0.4, "its_parts": {"from_the_sites": 1.0, "from_the_lattice": -1.4}}, "relaxation_volume_at_the_reference_from_the_cell's_pressure_r2SCAN_ang3": -21.9, "clean_fault_r2SCAN": {"energy_mJ_per_m2": 45.1, "expansion_along_the_normal_ang": 0.031, "volume_for_each_site_ang3": 20.44}, "perfect_crystal_r2SCAN": {"space_group": "F-43m (216)", "unstrained_cell_to_which_the_indices_refer": {"a_ang": 5.466, "b_ang": 5.466, "c_ang": 5.466, "alpha": 90.0, "beta": 90.0, "gamma": 90.0}, "bulk_modulus_at_fixed_shape_and_sites_GPa": 91, "unstrained_gap_on_its_own_denser_mesh_eV": 1.9}, "structures_r2SCAN": {"about": "The atoms are those nearest the guest, in Å from it, with z along the fault's normal.", "cell_ang": [[11.596, -6.695, 0.0], [0.0, 13.39, 0.0], [0.0, 0.0, 25.28]], "at_a_height_of_-0.4_ang": ["N 0.000 0.000 0.000", "Ga 1.684 0.972 0.687", "Ga 0.001 -1.944 0.687", "Ga -1.684 0.972 0.687", "Ga 0.001 0.001 -2.067", "P -1.896 -3.268 -0.008", "P -3.778 -0.008 -0.008", "P 1.883 3.277 -0.008", "P 3.779 -0.008 -0.008", "P 1.897 -3.268 -0.008", "P -1.882 3.277 -0.008", "P 0.001 -2.176 3.094", "P -1.884 1.089 3.094", "P 1.886 1.089 3.094", "P 0.001 -2.182 -3.093", "P -1.890 1.091 -3.093", "P 1.891 1.092 -3.093", "Ga 0.001 0.001 3.999"], "at_the_reference": ["N 0.000 0.000 0.000", "Ga 0.002 0.001 -2.059", "Ga -1.685 -0.973 0.685", "Ga 0.000 1.946 0.685", "Ga 1.685 -0.973 0.685", "P -1.887 -1.089 3.078", "P 0.000 2.178 3.079", "P 1.886 -1.089 3.079", "P -1.887 1.090 -3.078", "P 0.001 -2.180 -3.078", "P 1.890 1.091 -3.078", "P 1.894 3.273 -0.001", "P 3.781 0.002 -0.001", "P 1.887 -3.277 -0.001", "P -1.894 3.272 -0.002", "P -1.888 -3.277 -0.001", "P -3.782 0.002 -0.001"]}, "run_times": ["r²SCAN relaxation of the perfect crystal, in VASP (2 atoms): 101 s on 16 vCPUs (AMD EPYC).", "r²SCAN relaxation of a fault, with single points of it and of the perfect crystal, in VASP (16 atoms): 379 s on 32 vCPUs (AMD EPYC).", "a search of a guest's sites and forms on the learned potential PET-MAD (192 atoms): 99 s on 16 vCPUs (AMD EPYC).", "r²SCAN runs of the wide cell without a guest, in VASP, 2 runs (192 atoms): 791 to 2,044 s each on 32 vCPUs (AMD EPYC).", "r²SCAN relaxation and single point of a guest at one site, in VASP, 6 runs (192 atoms): 3,574 to 5,119 s each on 32 vCPUs (AMD EPYC).", "HSE06 single points on r²SCAN's structures, in VASP, 4 runs (192 atoms): 2,789 to 3,310 s each on 32 vCPUs (AMD EPYC).", "PBEsol search for the perfect crystal's volume, in VASP (2 atoms): 11 s on 16 vCPUs (AMD EPYC).", "PBEsol single points on r²SCAN's structures, in VASP, 4 runs (192 atoms): 445 to 653 s each on 32 vCPUs (AMD EPYC)."]}